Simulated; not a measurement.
{"property": "nucleation of a metal on a surface: a small cluster, flat against heaped", "metal": "Fe", "atoms": 2, "substrate": "α-cristobalite SiO₂(101) with 4.9 F per nm²", "series": ["Fe clusters on α-cristobalite SiO₂(101) with 4.9 F per nm², by the number of atoms", "Clusters of 2 atoms on α-cristobalite SiO₂(101) with 4.9 F per nm², by the metal", "Clusters of 2 Fe atoms, by the substrate"], "slab": "The slab was cut from the bulk crystal, with two sheets of tetrahedra. Its lowest layers are held at the bulk's places, and their cut bonds are capped with H. Its top was annealed with the learned potential PET-MAD-S 1.6, and r²SCAN+rVV10 then chose among several forms. Its cell has 104 atoms.", "method": "Plane-wave PAW DFT, with a dipole correction, a 2×2 k-mesh and 0.03 eV of Gaussian smearing, from which the energies are extrapolated to none. r²SCAN+rVV10 (cutoff 570 eV) chose the structures. PBEsol (510 eV) and rev-vdW-DF2 (510 eV) relaxed those again wherever they give a value, with no wider search. All are on r²SCAN+rVV10's lattice. HSE06+D3(BJ) (510 eV) gives single points on r²SCAN+rVV10's structures. In the DFT code each final energy had a search for lower electronic states with collinear spins, which doesn't try every magnetic order. There is no spin–orbit, zero-point or thermal term, and no vibrations were calculated. The free atom is in each method's lowest state, which needn't be the real atom's.", "search": "The learned potentials PET-MAD-S v1.6.0 and PET-OMat-S v1.0.0 (with D3) and a third one relaxed 406 random, grown and altered starts, some of them as deep as the lone adatom, and any that split or came within 4.3 Å of its periodic image was dropped. r²SCAN+rVV10 at 450 eV on a 1×1 k-mesh shifted off Γ began to relax 21 of their low structures, and went on with 9, of which 5 had the full settings. A potential also chose some of the relaxations' steps, but every structure here ends on DFT's own forces (at most 0.06 eV/Å, or 0.08 in the other relaxed methods).", "definitions": "A cluster is heaped if an atom sits on top of others, or stands over 1.2 Å above one and clearly further from the slab, so an upright one counts. Any other is called flat, and can be tilted, puckered or even three-dimensional. Either may be a saddle. One under which a bond of the slab has parted counts apart, as reacted. Reactions, alloying and defects weren't searched for. But for their difference, the energies are of the lower of flat and heaped, and a positive binding is a gain.", "known_errors": "This method missed our own marks against measurements. In r²SCAN+rVV10, dimers' binding on metals had a median error of 47% (0.09 eV; always guessing the measured median gives 34%), too strong in 6 of 14, with the right sign in 10 of 11 changes over 0.1 eV. Lone atoms' binding, nearly all on metals, had a median error of 26% (0.53 eV; always guessing the measured median gives 15%), too strong in 21 of 26, with the right sign in 48 of 62 changes over 0.1 eV. Whether the flat cluster of six is the lower gave the observed wetting in 50 of 59 pairs, and wrongly said 'wets' in 9 and 'does not wet' in 0, while guessing that metals alone are wetted gets 50. No nitride, silica or passivated face was among these. A search of twice the effort from another seed, on 25 random pairs of this sort, ended over 0.1 eV lower for 8 of 129 structures and as much higher for 1 (by at most 1.2 eV, or 11% of that one's binding against free atoms). It found 6 forms that the first hadn't, and missed 3. With a denser mesh (and a metal one layer thicker) or a wider sheet, the binding per atom of 12 clusters of four against free atoms moved by at most 0.09 eV (2%). Heaped less flat moved by at most 0.11 eV (10% of its mean size), but for one case whose new search missed the lowest heap, by 2.0 eV.", "doubts": ["Some of these results are doubtful; see the notes after them."], "note": "Its flat form's atoms differ in height by 1.0 Å, so that form isn't a level layer.", "energies_eV": {"heaped less flat, for the whole cluster (positive if flat is lower)": {"r²SCAN+rVV10": 0.63, "rev-vdW-DF2": 0.22, "HSE06+D3(BJ)": 0.18}, "binding per atom, against lone adatoms": {"r²SCAN+rVV10": 1.12, "PBEsol": 1.73, "rev-vdW-DF2": 1.31, "HSE06+D3(BJ)": 0.43}, "binding of the last atom, against a lone adatom": {"r²SCAN+rVV10": 2.24, "PBEsol": 3.47, "rev-vdW-DF2": 2.62, "HSE06+D3(BJ)": 0.86}, "energy per atom over the bulk metal": {"r²SCAN+rVV10": 3.57, "PBEsol": 3.83, "rev-vdW-DF2": 3.56}, "binding per atom, against free atoms": {"r²SCAN+rVV10": 1.31, "PBEsol": 1.83, "rev-vdW-DF2": 1.47, "HSE06+D3(BJ)": 0.65}}, "agreement_on_the_sign": {"heaped less flat, for the whole cluster (positive if flat is lower)": "all 3 methods agree", "binding per atom, against lone adatoms": "all 4 methods agree"}, "changes_of_form": ["In PBEsol the heaped cluster became flat.", "Of the heaped structures that r²SCAN+rVV10 followed, 5 became flat. So the one that is given may be barely stable, or a saddle."], "reacted_over_the_lowest_intact_in_r²SCAN+rVV10_eV": -0.35, "structures_in_r²SCAN+rVV10": {"surface_cell_ang": [[12.86, 0.0], [-2.05, 12.69]], "flat": {"shape": "a line", "raised_atoms": 0, "distances_between_neighbours_ang": [2.17], "each_atom's_nearest_in_the_slab_ang": ["F 2.08, Si 2.38", "O 2.13, F 2.41, Si 2.42"], "heights_over_the_clean_slab's_highest_atom_but_H_ang": [0.76, -0.24], "largest_move_of_a_slab_atom_but_H_ang": 1.21, "bader_charge_e": 0.79, "atoms'_Hirshfeld_moments_muB": [3.1, 2.9], "moment_of_the_cell_muB": 6.0, "highest_filled_and_lowest_empty_level_on_the_mesh_from_the_vacuum_eV": [-4.47, -2.88], "binding_within_the_cluster_lifted_off_and_frozen_eV": 1.77, "binding_of_that_frozen_cluster_to_the_slab_eV": 0.85, "distance_to_its_periodic_image_ang": 11.2, "atoms_from_its_middle_ang": ["Fe -0.85 0.45 0.50", "Fe 0.85 -0.45 -0.50"], "nearest_slab_atoms_ang": ["F -1.62 1.72 -0.95", "O -0.05 -1.11 -2.32", "Si -0.98 0.34 -1.87", "F 2.62 1.18 -0.37", "F 2.55 -2.22 -0.82", "Si -0.29 -2.66 -2.71", "Si 2.85 1.92 -1.77", "O -0.38 1.30 -3.09", "O 3.02 0.72 -2.84"]}, "heaped": {"shape": "a line", "raised_atoms": 1, "distances_between_neighbours_ang": [2.24], "each_atom's_nearest_in_the_slab_ang": ["F 4.28", "F 3.33"], "heights_over_the_clean_slab's_highest_atom_but_H_ang": [3.36, 1.34], "largest_move_of_a_slab_atom_but_H_ang": 0.03, "bader_charge_e": 0.08, "atoms'_Hirshfeld_moments_muB": [4.0, 3.8], "moment_of_the_cell_muB": 8.0, "highest_filled_and_lowest_empty_level_on_the_mesh_from_the_vacuum_eV": [-4.43, -3.32], "binding_within_the_cluster_lifted_off_and_frozen_eV": 1.79, "binding_of_that_frozen_cluster_to_the_slab_eV": 0.2, "distance_to_its_periodic_image_ang": 12.2, "atoms_from_its_middle_ang": ["Fe 0.16 0.46 1.01", "Fe -0.16 -0.46 -1.01"], "nearest_slab_atoms_ang": ["F 1.68 1.66 -2.81", "O -2.32 0.62 -3.75", "O 1.42 -2.58 -3.75"]}, "reacted": {"shape": "a line", "distances_between_neighbours_ang": [2.24], "each_atom's_nearest_in_the_slab_ang": ["F 1.75", "O 2.32, F 2.36, Si 2.40, O 2.55"], "heights_over_the_clean_slab's_highest_atom_but_H_ang": [0.55, -0.64], "slab_bonds_parted": {"F–Si": 1}, "largest_move_of_a_slab_atom_but_H_ang": 2.8, "bader_charge_e": 1.14, "atoms'_Hirshfeld_moments_muB": [3.0, 2.9], "moment_of_the_cell_muB": 6.0, "highest_filled_and_lowest_empty_level_on_the_mesh_from_the_vacuum_eV": [-5.17, -4.04], "distance_to_its_periodic_image_ang": 11.1, "atoms_from_its_middle_ang": ["Fe 0.38 -0.87 0.59", "Fe -0.38 0.87 -0.59"], "nearest_slab_atoms_ang": ["F -0.18 -1.54 2.11", "O -2.31 0.67 -1.87", "F 0.31 3.05 -0.01", "Si 0.41 -1.05 -1.81", "O 0.70 2.35 -2.37", "O 1.31 -2.45 -1.85", "O 1.22 -0.18 -3.01", "Si 0.61 3.68 -1.45", "O -1.01 -1.52 -2.57", "Si 1.84 1.29 -2.91", "F -3.14 2.59 -0.42", "Si -2.47 -0.90 -2.42", "Si -3.24 2.01 -1.89"]}}, "states_in_HSE06+D3(BJ)": {"flat": {"moment_of_the_cell_muB": 6.0, "highest_filled_and_lowest_empty_level_on_the_mesh_from_the_vacuum_eV": [-4.96, -2.57]}, "heaped": {"moment_of_the_cell_muB": 8.0, "highest_filled_and_lowest_empty_level_on_the_mesh_from_the_vacuum_eV": [-4.35, -2.39]}, "clean slab": {"band_edges_from_the_vacuum_on_a_2x2_mesh_through_Gamma_eV": [-10.29, -2.06]}, "D3's_part_of_heaped_less_flat_which_can_jump_with_coordination_eV": 0.3}, "lone_adatom": {"binding_against_the_free_atom_eV": {"r²SCAN+rVV10": 0.19, "PBEsol": 0.09, "rev-vdW-DF2": 0.16, "HSE06+D3(BJ)": 0.22}, "in_r²SCAN+rVV10": {"each_atom's_nearest_in_the_slab_ang": ["F 2.97"], "heights_over_the_clean_slab's_highest_atom_but_H_ang": [1.35], "largest_move_of_a_slab_atom_but_H_ang": 0.04, "bader_charge_e": 0.09, "atoms'_Hirshfeld_moments_muB": [4.0], "moment_of_the_cell_muB": 4.0, "highest_filled_and_lowest_empty_level_on_the_mesh_from_the_vacuum_eV": [-4.61, -3.46]}}, "free_atom's_unpaired_electrons": {"r²SCAN+rVV10": 4.0, "PBEsol": 4.0, "rev-vdW-DF2": 4.0, "HSE06+D3(BJ)": 4.0}, "bulk_metal_cohesive_energy_eV": {"r²SCAN+rVV10": 4.88, "PBEsol": 5.66, "rev-vdW-DF2": 5.03}, "clean_slab_in_r²SCAN+rVV10": {"band_edges_from_the_vacuum_on_a_2x2_mesh_through_Gamma_eV": [-9.39, -2.32]}, "notes_on_the_results": {"doubts": ["The flat cluster lies down in the surface or beneath it, and the heaped one higher, so heaped less flat compares two places, and isn't a preference of shape.", "With 2 Fe a reacted structure lies lower in r²SCAN+rVV10, so the intact ones that the energies use are only metastable."]}, "run_times": ["relaxations with a learned potential, and not DFT, 6 runs (105 to 106 atoms): 1 to 12 s each on one shared H100.", "search for a cluster's structures on the learned potential PET-MAD-S v1.6.0, 2 runs (105 to 106 atoms): 379 to 595 s each on 8 vCPUs (AMD EPYC).", "search for a cluster's structures on the learned potential PET-OMat-S v1.0.0, 2 runs (105 to 106 atoms): 380 to 419 s each on 8 vCPUs (AMD EPYC, Intel Xeon).", "r²SCAN+rVV10 points of a first look at a cluster, in the DFT code, 11 runs (105 to 106 atoms): 142 to 2,435 s each on 8 vCPUs (AMD EPYC, AMD EPYC 9755, Intel Xeon).", "r²SCAN+rVV10 points of a first look at a cluster (first steps chosen on PET-MAD-S v1.6.0, corrected to them), in the DFT code, 7 runs (105 to 106 atoms): 173 to 491 s each on 8 vCPUs (AMD EPYC, AMD EPYC 9755, Intel Xeon).", "r²SCAN+rVV10 points of a first look at a cluster (first steps chosen on PET-OMat-S v1.0.0, corrected to them), in the DFT code, 11 runs (105 to 106 atoms): 371 to 1,587 s each on 8 vCPUs (AMD EPYC, AMD EPYC 9755, Intel Xeon).", "r²SCAN+rVV10 points that relax a cluster, in the DFT code, 10 runs (105 to 106 atoms): 198 to 4,324 s each on 8 vCPUs (AMD EPYC, Intel Xeon).", "r²SCAN+rVV10 points that relax a cluster (first steps chosen on PET-MAD-S v1.6.0, corrected to them), in the DFT code, 3 runs (106 atoms): 1,114 to 4,726 s each on 8 vCPUs (Intel Xeon).", "r²SCAN+rVV10 points that relax a cluster, with the search for lower states, in the DFT code, 8 runs (105 to 106 atoms): 474 to 6,023 s each on 16 vCPUs (AMD EPYC, Intel Xeon).", "search for a cluster's structures at the lone adatom's depth, on the learned potential PET-MAD-S v1.6.0 (106 atoms): 116 s on 16 vCPUs (Intel Xeon).", "search for a cluster's structures at the lone adatom's depth, on the learned potential PET-OMat-S v1.0.0 (106 atoms): 157 s on 16 vCPUs (AMD EPYC).", "PBEsol points that relax a cluster, with the search for lower states, in the DFT code, 4 runs (105 to 106 atoms): 175 to 1,916 s each on 16 vCPUs (AMD EPYC, Intel Xeon).", "rev-vdW-DF2 points that relax a cluster, with the search for lower states, in the DFT code, 3 runs (105 to 106 atoms): 462 to 1,385 s each on 16 vCPUs (AMD EPYC, Intel Xeon).", "HSE06+D3(BJ) single point of a cluster on its slab, with the search for lower states, in the DFT code, 3 runs (105 to 106 atoms): 2,125 to 10,138 s each on 32 vCPUs (AMD EPYC).", "r²SCAN+rVV10 single points of a cluster lifted off its slab, with the search for lower states, in the DFT code, 2 runs (2 atoms): 366 to 818 s each on 8 vCPUs (AMD EPYC, Intel Xeon).", "r²SCAN+rVV10 relaxation of a clean slab (104 atoms): 128 s on 16 vCPUs (AMD EPYC).", "test of whether clusters break a slab's bonds, on the learned potential PET-MAD-S v1.6.0 (108 atoms): 239 s on 4 vCPUs (Intel Xeon).", "test of whether clusters break a slab's bonds, on the learned potential PET-OMat-S v1.0.0 (108 atoms): 172 s on 4 vCPUs (AMD EPYC).", "drawing of a cluster's random starts, 14 runs (105 to 110 atoms): 3 to 4 s each on 4 vCPUs (AMD EPYC, Intel Xeon).", "PBEsol relaxation of a clean slab, 2 runs (104 atoms): 28 to 77 s each on 16 vCPUs (AMD EPYC).", "rev-vdW-DF2 relaxation of a clean slab, 2 runs (104 atoms): 52 to 108 s each on 16 vCPUs (AMD EPYC).", "r²SCAN+rVV10 single point of a clean slab, with the search for lower states, in the DFT code (104 atoms): 101 s on 16 vCPUs (AMD EPYC).", "r²SCAN+rVV10 states of a free atom in the DFT code (1 atoms): 213 s on 8 vCPUs (AMD EPYC).", "r²SCAN+rVV10 relaxation of a bulk metal in the DFT code (1 atoms): 12 s on 8 vCPUs (AMD EPYC).", "r²SCAN+rVV10 single point of a clean slab, for its band edges, in the DFT code (104 atoms): 9 s on one H200.", "PBEsol single point of a clean slab, with the search for lower states, in the DFT code (104 atoms): 59 s on 16 vCPUs (AMD EPYC).", "PBEsol states of a free atom in the DFT code (1 atoms): 42 s on 8 vCPUs (AMD EPYC).", "PBEsol relaxation of a bulk metal in the DFT code (1 atoms): 9 s on 8 vCPUs (AMD EPYC).", "rev-vdW-DF2 single point of a clean slab, with the search for lower states, in the DFT code (104 atoms): 75 s on 16 vCPUs (AMD EPYC).", "rev-vdW-DF2 states of a free atom in the DFT code (1 atoms): 270 s on 8 vCPUs (AMD EPYC).", "rev-vdW-DF2 relaxation of a bulk metal in the DFT code (1 atoms): 11 s on 8 vCPUs (AMD EPYC).", "HSE06+D3(BJ) single point of a clean slab, with the search for lower states, in the DFT code (104 atoms): 43 s on one H200.", "HSE06+D3(BJ) states of a free atom in the DFT code (1 atoms): 283 s on 8 vCPUs (Intel Xeon).", "HSE06+D3(BJ) single point of a clean slab, for its band edges, in the DFT code (104 atoms): 10 s on one H100."]}